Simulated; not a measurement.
{"property": "structure and energy of a dislocation's core", "host": "AlSb", "host_structure": "zinc-blende", "dislocation": "perfect 60° dislocation", "burgers_vector": "1/2⟨110⟩, 4.37 Å long", "line": "⟨110⟩", "glide_plane": "{111}", "form": "first core: shuffle set, reconstructed, split or spread over 7 Å; second core: another bonding, which relaxed from the start 'shuffle set, reconstructed'", "series": "The perfect 60° dislocation by host and by form, and the dislocations of AlSb.", "cell": "A periodic cell of 288 atoms, 8.7 Å long along the line, has two straight dislocations of opposite sign. Each lies 20 Å from the nearest other, and the cell was strained to cancel its mean stress, except along the line. They were begun undissociated, and the cell is too small for widely split partials. The two cores are chemically unlike, and can carry opposite charges, which shifts each one's electrostatic potential.", "method": "Plane-wave PAW DFT, at 0 K, with no vibrations or spin–orbit coupling. Every run has a cutoff of 330 eV (the middle of its fade, and below the program's default for many elements), with the DFT code's larger frozen core for Sb, and Gaussian smearing of 0.01 eV. r²SCAN relaxed the structures, at its own lattice. The values in HSE06 and a dielectric-dependent r²SCAN hybrid (9.7% exact exchange, which is 1/ε∞ in r²SCAN) are single points on those. Each supercell's energy follows the DFT code's search for lower electronic states, magnetic ones included. Forces are under 0.005 eV/Å on a 1×1×2 k-mesh that is shifted by a quarter step. The final energies and bands are on Γ-centred meshes, of 1×1×6 in r²SCAN, and 1×1×4 in HSE06 and the dielectric-dependent r²SCAN hybrid.", "search": "Classical potentials, fitted to other crystals of this sort or to this one, relaxed 9527 starts from elasticity, some after heating. DFT relaxed 4 of their low or well-known forms. The learned potential PET-MAD then relaxed 320 random leaps from the lowest, and DFT relaxed 3 of its other forms. Only neutral, stoichiometric cells of this period were tried.", "definition": "Energies are for each Å of one dislocation, as the mean of the two. The excess is over the same atoms in the perfect crystal, and depends on this cell. The core's energy is that less the array's anisotropic elastic energy, such that a lone dipole of width d along x has 2 E_core + 2 K ln(d/b). So it depends on the choice of b as the core's radius. The excess volume is the cell's over the crystal's for the same atoms, at the crystal's length along the line. Forms are compared by the core's energy, with r²SCAN's elastic energies in every method.", "known_errors": "This kind of calculation missed its check against measurements. Only 4 of 11 HSE06 level depths were within a factor of 1.5 (median error 61%), and those of partials in CdTe, ZnSe and GaN, which charge each other in these cells, were 680–850% too deep. r²SCAN matched 9 of 11 imaged forms, no better than guessing, missing AlN's edge and GaN's mixed core. Two spacings in CdTe were 1% and 11% too wide. Energies and bond lengths are unchecked. For the lowest forms of 12 partials and Lomer dislocations, a cell with 1.8 times the atoms changed the core's energy by 0.005 eV/Å (2%) on average, and the array's HSE06 gap by 0.05 eV (5%). Split and metallic cores can change several times as much. In 19 random cases, twice as many leaps from another seed found a lower form twice, by up to 0.015 eV/Å (4%), and once missed the first search's, by 0.07 eV/Å (12%). In 58 tests of r²SCAN, PBEsol and RPBE on small cells, these settings gave forces within 0.5% of those at 600 eV with the default cores.", "doubts": ["Some of these results are doubtful; see the notes after them."], "excess_energy_eV_per_ang": {"r²SCAN": 0.933, "HSE06": 0.945, "dielectric-dependent r²SCAN hybrid": 0.973}, "agreement": "They span 0.040 eV/Å, or 4% of their mean size.", "in_r²SCAN": {"core_energy_eV_per_ang": 0.385, "elastic_energy_eV_per_ang": 0.548, "prefactor_K_eV_per_ang": 0.384, "excess_volume_ang3_per_ang": -0.8, "crystal": {"lattice_ang": {"a": 6.18}, "stiffness_GPa": {"C11": 86, "C12": 40, "C44": 41}}}, "forms": {"energy_over_r²SCAN's_lowest_form_eV_per_ang": {"glide set, with a 5/7 ring and a single period (rings as seen along the line)": {"r²SCAN": 0.0, "HSE06": 0.0, "dielectric-dependent r²SCAN hybrid": 0.0}, "Al core: glide set, with a 5/7 ring and a single period; Sb core: another bonding, which relaxed from the start 'glide set, with a 5/7 ring and its core atoms paired along the line', split or spread over 8 Å (rings as seen along the line)": {"r²SCAN": 0.01, "HSE06": 0.011, "dielectric-dependent r²SCAN hybrid": 0.012}, "first core: shuffle set, reconstructed, split or spread over 7 Å; second core: another bonding, which relaxed from the start 'shuffle set, reconstructed'": {"r²SCAN": 0.107, "HSE06": 0.121, "dielectric-dependent r²SCAN hybrid": 0.124}}, "agreement": "No method puts another form more than 0.005 eV/Å below r²SCAN's lowest.", "starts_that_gave_no_form_of_their_own": {"shuffle set, with a fivefold column": "The two dislocations glided towards each other."}}, "Kohn_Sham_levels": {"about": "In eV above the perfect crystal's valence edge, as the potential at the atoms farthest from the cores places it, and at the mesh's k-points. Each lowest_empty_level includes any fall that r²SCAN finds on a mesh with 3×3 points across the line, which catches valleys away from Γ. They include the shifts from the array's strain. Where has_gap is false, bands overlap or are partly filled. bands has up to four filled and four empty ones that reach into the gap (in a magnetic cell each is one spin's), each as its lowest and highest level, its filling, and at its end nearest mid-gap its shares within 2.3 bonds of the first core and the second core (where an even spread gives 0.12).", "r²SCAN": {"crystal's_gap": 1.52, "highest_filled_level": 0.36, "lowest_empty_level": 0.39, "has_gap": true, "sum_of_the_moments'_sizes_muB": 1.11}, "HSE06": {"crystal's_gap": 1.79, "highest_filled_level": 0.41, "lowest_empty_level": 0.6, "has_gap": true, "sum_of_the_moments'_sizes_muB": 1.92, "bands": [[0.14, 0.19, 1.0, 0.73, 0.02], [0.14, 0.2, 1.0, 0.73, 0.02], [0.23, 0.4, 1.0, 0.0, 0.83], [0.23, 0.41, 1.0, 0.0, 0.83], [0.61, 0.68, 0.0, 0.83, 0.01], [0.61, 0.68, 0.0, 0.83, 0.01], [0.7, 0.91, 0.0, 0.0, 0.86], [0.71, 0.91, 0.0, 0.0, 0.86]]}, "dielectric-dependent r²SCAN hybrid": {"crystal's_gap": 1.92, "highest_filled_level": 0.36, "lowest_empty_level": 0.73, "has_gap": true, "sum_of_the_moments'_sizes_muB": 2.09}}, "structure_in_r²SCAN": {"about": "z is along the line, and y normal to {111}. The atoms nearest to a core are given as element, x, y and z in Å from its middle, and Löwdin charge in e (less the cell's mean). Atoms count as bonded within 1.2 times the crystal's bond, and like ones that share no unlike neighbour within 1.22 times their covalent radii's sum and 1.4 bonds (1.5 if both lack a neighbour).", "cell_ang": [[20.56, -21.34, -1.07], [24.91, 21.34, 0.76], [0.0, 0.0, 8.74]], "first core": {"period_ang": 4.37, "in_8.74_ang_of_line": {"rings_of_3_4_5_or_7_atoms": {"5": 10, "7": 4}, "atoms_without_their_four_usual_neighbours": {"Al bonded to 1 Al and 3 Sb": 2, "Al bonded to 1 Al and 4 Sb": 2, "Sb bonded to 3 Al and 1 Sb": 4}}, "shortest_and_longest_bonds_ang": {"Al–Sb": [2.61, 2.94], "Sb–Sb": [2.86, 2.86], "Al–Al": [2.71, 2.71]}, "least_and_greatest_bond_angle_deg": [74, 156], "least_and_greatest_Voronoi_volume_percent_over_the_crystal's": [-9.1, 11.6], "electron's_potential_energy_around_it_over_the_far_atoms'_eV": -0.0, "atoms": ["Sb -0.23 -0.92 6.88 0.05", "Sb -0.24 -0.92 2.50 0.05", "Al -0.81 0.82 4.58 -0.04", "Al -0.81 0.82 0.21 -0.04", "Al 1.60 1.60 1.16 0.00", "Al 1.60 1.60 5.53 0.00", "Al 2.24 -1.84 3.06 0.05", "Al 2.24 -1.84 7.43 0.05", "Sb 2.87 0.71 3.34 -0.03", "Sb 2.87 0.71 7.71 -0.03", "Sb -3.48 0.37 0.32 -0.04", "Sb -3.48 0.37 4.69 -0.04", "Sb -2.07 -3.11 7.03 -0.01", "Sb -2.07 -3.11 2.66 -0.01", "Sb -1.43 3.60 3.88 -0.06", "Sb -1.43 3.60 8.25 -0.06", "Al -3.41 -2.29 0.45 0.04", "Al -3.41 -2.29 4.82 0.04", "Sb 3.14 -3.09 0.88 -0.07", "Sb 3.14 -3.09 5.25 -0.07", "Sb 2.06 4.17 5.83 -0.06", "Sb 2.06 4.17 1.46 -0.06", "Al -4.79 1.24 6.82 0.06", "Al -4.79 1.24 2.45 0.06", "Al 0.82 4.96 3.67 0.05", "Al 0.82 4.96 8.04 0.05"]}, "second core": {"period_ang": 4.37, "in_8.74_ang_of_line": {"rings_of_3_4_5_or_7_atoms": {"4": 2, "5": 4, "7": 4}, "atoms_without_their_four_usual_neighbours": {"Al bonded to 1 Al and 3 Sb": 2, "Al bonded to 1 Al and 4 Sb": 2}}, "shortest_and_longest_bonds_ang": {"Al–Sb": [2.62, 3.02], "Al–Al": [2.7, 2.7]}, "least_and_greatest_bond_angle_deg": [72, 157], "least_and_greatest_Voronoi_volume_percent_over_the_crystal's": [-7.5, 10.6], "electron's_potential_energy_around_it_over_the_far_atoms'_eV": 0.08, "atoms": ["Al 0.62 -0.34 6.47 -0.02", "Al 0.62 -0.35 2.11 -0.02", "Sb -1.68 1.26 1.00 -0.12", "Sb -1.68 1.26 5.37 -0.12", "Sb 1.56 -1.86 0.05 -0.01", "Sb 1.56 -1.86 4.43 -0.01", "Sb -1.49 -2.08 7.30 -0.02", "Sb -1.49 -2.08 2.93 -0.02", "Al 2.15 1.88 2.12 0.01", "Al 2.16 1.88 6.49 0.01", "Al -2.68 -1.16 0.75 0.05", "Al -2.67 -1.17 5.12 0.05", "Al -2.81 2.27 3.20 0.07", "Al -2.81 2.27 7.57 0.07", "Sb 3.69 1.50 8.67 -0.05", "Sb 3.69 1.50 4.30 -0.05", "Al 4.09 -1.11 8.71 0.05", "Al 4.10 -1.11 4.35 0.05", "Al 1.84 -4.52 4.69 0.06", "Al 1.84 -4.53 0.32 0.06", "Sb 1.69 4.66 1.67 -0.06", "Sb 1.69 4.66 6.04 -0.06", "Al -1.69 -4.72 2.77 0.06", "Al -1.69 -4.72 7.14 0.06"]}}, "notes_on_the_results": {"doubts": ["In r²SCAN this cell has little or no gap, so its energy and structure may depend on the few k-points along the line, and a hybrid's gap or moments there can be false.", "A core is split or spread over 7 Å, so its parts lie nearer to the other dislocation than its middle does, and its energy depends on this cell more than a compact one's."]}, "run_times": ["r²SCAN relaxations of a clean dipole's atoms and cell, in the DFT code, 6 runs (288 atoms): 642 to 1,661 s each on 16 vCPUs (AMD EPYC).", "r²SCAN band edges of a clean dipole, in the DFT code, 2 runs (288 atoms): 171 to 292 s each on 16 vCPUs (AMD EPYC).", "r²SCAN band edges of a clean dipole, in the DFT code (288 atoms): 90 s on one H200.", "r²SCAN single point of a clean dipole, with a search for lower electronic states, in the DFT code (288 atoms): 88 s on one H200.", "HSE06 single point of a clean dipole, with a search for lower electronic states, in the DFT code (288 atoms): 100 s on one H200.", "dielectric-dependent r²SCAN hybrid single point of a clean dipole, with a search for lower electronic states, in the DFT code (288 atoms): 128 s on one H100.", "a search for other forms of the cores, with the learned potential PET-MAD, 2 runs (288 atoms): 581 to 653 s each on 16 vCPUs (AMD EPYC).", "r²SCAN single point of the perfect supercell, with a search for lower electronic states, in the DFT code (288 atoms): 20 s on one H200.", "HSE06 single point of the perfect supercell, with a search for lower electronic states, in the DFT code (288 atoms): 28 s on one H200.", "dielectric-dependent r²SCAN hybrid single point of the perfect supercell, with a search for lower electronic states, in the DFT code (288 atoms): 38 s on one H200."]}